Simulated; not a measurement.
{"series": "NH₂ replaced by Br, on a rearranged form of amorphous Si₃N₄ with NH₂ and NH", "what_changes": "the coverage", "about": "These values are gathered from the members' own records, and the series may have further members that aren't given here. A pair of members is compared in the methods that have both. The methods disagree on it if two put it in opposite orders, each by more than any stated margin, and it's otherwise too close to tell if one is within that margin. Signs are counted likewise. A percentage is null where the mean size is within the margin. Agreement between methods doesn't show that they're right.", "quantities": [{"quantity": "the mean energy of NH₂(surface) + HBr(g) → Br(surface) + NH₃(g), in eV", "methods_and_checks": ["r²SCAN+rVV10, on the lowest structures that a search on learned potentials and DFT's relaxations found. A mean or a change counts from the starting surface. RPBE, rev-vdW-DF2 and HSE06 are single points on the r²SCAN+rVV10 structures and lattice, and of those only rev-vdW-DF2 has dispersion. The cell keeps the untreated lattice, so a modified layer can be strained. Energies have no zero-point, thermal or spin–orbit terms, and none is a barrier. These values haven't been checked against measurements. The starting surface is a rearranged form, which a search with nothing added found below the surface as it was first made."], "members": [{"member": "0.9 per nm²", "note": "The added atoms lie on the surface, and break none of its back bonds.", "r²SCAN+rVV10": -0.57, "RPBE": -0.59, "rev-vdW-DF2": -0.54, "HSE06": -0.57}, {"member": "1.7 per nm²", "note": "The added atoms lie on the surface, and break none of its back bonds.", "r²SCAN+rVV10": -0.44, "RPBE": -0.46, "rev-vdW-DF2": -0.42, "HSE06": -0.43}, {"member": "2.6 per nm²", "note": "The added atoms lie on the surface, and break none of its back bonds.", "r²SCAN+rVV10": -0.36, "RPBE": -0.36, "rev-vdW-DF2": -0.34, "HSE06": -0.33}], "agreement": {"margin": 0.03, "all methods": {"on_each_member's_sign": {"agree": 3, "disagree": 0}, "on_each_pair's_order": {"agree": 3, "disagree": 0}}, "RPBE against r²SCAN+rVV10": {"on_each_member's_sign": {"agree": 3, "disagree": 0}, "on_each_pair's_order": {"agree": 3, "disagree": 0}, "mean_difference": -0.0133, "mean_absolute_difference_as_percent_of_the_mean_size": 2.9, "mean_absolute_difference_in_changes_between_members_as_percent_of_their_mean_size": 9.5}, "rev-vdW-DF2 against r²SCAN+rVV10": {"on_each_member's_sign": {"agree": 3, "disagree": 0}, "on_each_pair's_order": {"agree": 3, "disagree": 0}, "mean_difference": 0.0233, "mean_absolute_difference_as_percent_of_the_mean_size": 5.1, "mean_absolute_difference_in_changes_between_members_as_percent_of_their_mean_size": 4.8}, "HSE06 against r²SCAN+rVV10": {"on_each_member's_sign": {"agree": 3, "disagree": 0}, "on_each_pair's_order": {"agree": 3, "disagree": 0}, "mean_difference": 0.0133, "mean_absolute_difference_as_percent_of_the_mean_size": 2.9, "mean_absolute_difference_in_changes_between_members_as_percent_of_their_mean_size": 14.3}}}, {"quantity": "the rise of the vacuum level over the slab's inside, in eV", "methods_and_checks": ["r²SCAN+rVV10, on the lowest structures that a search on learned potentials and DFT's relaxations found. A mean or a change counts from the starting surface. RPBE, rev-vdW-DF2 and HSE06 are single points on the r²SCAN+rVV10 structures and lattice, and of those only rev-vdW-DF2 has dispersion. The cell keeps the untreated lattice, so a modified layer can be strained. Energies have no zero-point, thermal or spin–orbit terms, and none is a barrier. These values haven't been checked against measurements. The starting surface is a rearranged form, which a search with nothing added found below the surface as it was first made."], "members": [{"member": "0.9 per nm²", "r²SCAN+rVV10": 0.31, "RPBE": 0.31, "rev-vdW-DF2": 0.3, "HSE06": 0.32}, {"member": "1.7 per nm²", "r²SCAN+rVV10": 0.74, "RPBE": 0.73, "rev-vdW-DF2": 0.71, "HSE06": 0.75}, {"member": "2.6 per nm²", "r²SCAN+rVV10": 1.06, "RPBE": 1.03, "rev-vdW-DF2": 1.01, "HSE06": 1.07}], "agreement": {"margin": 0.03, "all methods": {"on_each_member's_sign": {"agree": 3, "disagree": 0}, "on_each_pair's_order": {"agree": 3, "disagree": 0}}, "RPBE against r²SCAN+rVV10": {"on_each_member's_sign": {"agree": 3, "disagree": 0}, "on_each_pair's_order": {"agree": 3, "disagree": 0}, "mean_difference": -0.0133, "mean_absolute_difference_as_percent_of_the_mean_size": 1.9, "mean_absolute_difference_in_changes_between_members_as_percent_of_their_mean_size": 4.0}, "rev-vdW-DF2 against r²SCAN+rVV10": {"on_each_member's_sign": {"agree": 3, "disagree": 0}, "on_each_pair's_order": {"agree": 3, "disagree": 0}, "mean_difference": -0.03, "mean_absolute_difference_as_percent_of_the_mean_size": 4.3, "mean_absolute_difference_in_changes_between_members_as_percent_of_their_mean_size": 5.3}, "HSE06 against r²SCAN+rVV10": {"on_each_member's_sign": {"agree": 3, "disagree": 0}, "on_each_pair's_order": {"agree": 3, "disagree": 0}, "mean_difference": 0.01, "mean_absolute_difference_as_percent_of_the_mean_size": 1.4, "mean_absolute_difference_in_changes_between_members_as_percent_of_their_mean_size": 0.0}}}]}